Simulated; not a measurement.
{"formula": "Ba3Ir2NbO9", "space_group": "P6_3/mmc", "property": "altermagnetism and spin splitting", "method": {"name": "r²SCAN", "program": "dft", "known_error": "Its classing of a given order agreed with a second analysis for all 137 antiferromagnets in our tests, so it is as sure as the calculated order and structure."}, "notes": ["These values belong to the calculated collinear order, which may well not be the real one, and another order would have others.", "The values leave out spin–orbit coupling.", "The remaining notes are on the crystal's structure and ground state.", "The ground state's band edges weren't searched for again with spin–orbit coupling, so its gap with that may be too wide. The ground state's two gaps alone don't show whether spin–orbit coupling has inverted the bands.", "With spin–orbit coupling a gap in r²SCAN is usually too narrow, unless the bands are inverted, so it needn't be nearer the real one than the gap without.", "r²SCAN can choose the wrong magnetic order, or give one to a crystal that really has none."], "caution": "The crystal's structure or ground state is in some doubt; see the notes after the results.", "values": {"is_altermagnet": false, "largest_spin_moment_within_a_sphere_μB": 0.28}, "structure": {"cell": {"a": 5.756, "c": 14.358}, "sites": [["Ba", "2b", 0, 0, 0.25], ["Ba", "4f", "1/3", "2/3", 0.0958], ["Ir", "4f", "1/3", "2/3", 0.659], ["Nb", "2a", 0, 0, 0], ["O", "6h", 0.5101, 0.0202, 0.25], ["O", "12k", 0.1638, 0.3276, 0.579]], "relaxed_in": "r²SCAN", "starting_structure": "a guess, made by putting other elements into another crystal's structure, and relaxing or resizing it with learned potentials"}, "ground_state": {"method": "r²SCAN", "program": "dft", "energy_above_hull_meV_per_atom": 5, "magnetic_order": "antiferromagnetic"}, "notes_on_the_results": {"notes": ["In the calculated order, spins are parallel out to 2.61 Å, and opposed in 2/3 of the Ir–Ir pairs at 5.65 Å and in 2/3 at 5.76 Å. The real crystal's pattern can be another.", "It isn't an altermagnet, since a translation takes one spin's atoms to the other's, which makes the two spins' bands the same at every k-point. None of the orders that were searched is one.", "The remaining notes are on the crystal's structure and ground state.", "The crystal's relaxation began in space group C2/c with 30 atoms in the primitive cell, and ended within 0.03 Å of the higher symmetry of space group P6_3/mmc.", "In r²SCAN, a gap as narrow as this crystal's is often half the real one, or less.", "Spin–orbit coupling takes the ground state's largest spin moment from 0.28 to 0.17 μB."]}}